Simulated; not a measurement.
{"material": "amorphous Ge₂₄Sb₂₄Te₅₂", "family": "chalcogenide glasses", "design": {"Ge": 24, "As": 0, "Sb": 24, "Si": 0, "Ga": 0, "chalcogens": {"Te": 100}}, "nominal_atomic_percent": {"Ge": 24, "Sb": 24, "Te": 52.0}, "method": "One small cell of this glass, which a learned potential quenched from the melt. r²SCAN-D3 in the DFT code relaxed the atoms without spin, in a cell whose volume the potential had set, and HSE06 was run on the result. A gap lies between a cell's highest filled and lowest empty levels at Γ. The gap without tail states leaves about four orbitals per hundred atoms out of each band. The formation energy is from the elements' crystals, with no correction. The quench is many orders of magnitude faster than any real melt's, and the glass has no hydrogen or pores, so a deposited film may be denser or lighter. This composition may crystallise or unmix when it is really melted. In tests r²SCAN-D3 lowered the potential's resting cells by 20 to 75 meV/atom, so the potential's structures are approximate.", "check_against_measurements": "None of these values has been checked against measurements.", "atoms_in_the_cell": {"Ge": 20, "Sb": 20, "Te": 43}, "shows_crystalline_order": false, "formation_energy_ev_per_atom": 0.037, "r2scan_gap_ev": 0.455, "r2scan_gap_without_tail_states_ev": 0.915, "hse06_gap_ev": 0.674, "hse06_gap_without_tail_states_ev": 1.164, "relaxation": {"converged": true, "steps": 18, "energy_change_ev": -2.456, "largest_force_left_ev_per_angstrom": 0.045}, "structure_from_the_learned_potential": {"cubic_cell_side_angstrom": 13.899, "positions_angstrom": {"Ge": [[3.752, 11.676, 0.704], [13.371, 9.676, 13.006], [3.354, 13.852, 13.174], [6.799, 4.417, 1.236], [1.743, 7.664, 4.874], [8.852, 13.389, 3.889], [4.295, 1.068, 9.436], [12.574, 7.439, 9.017], [10.286, 1.198, 5.031], [6.889, 9.38, 10.062], [5.914, 0.986, 2.777], [7.508, 9.971, 5.468], [13.182, 5.706, 1.667], [4.293, 4.413, 11.471], [1.32, 9.216, 0.833], [12.248, 0.515, 3.215], [6.816, 7.277, 8.266], [1.501, 3.822, 8.726], [10.394, 2.334, 1.294], [0.931, 7.394, 2.516]], "Sb": [[7.247, 1.679, 12.348], [8.402, 5.875, 10.017], [13.755, 0.021, 10.442], [4.952, 11.941, 7.85], [1.458, 0.249, 6.068], [10.722, 2.711, 9.578], [4.234, 8.9, 7.534], [0.834, 6.347, 12.078], [8.102, 2.144, 6.452], [3.498, 3.644, 3.979], [10.264, 12.918, 12.402], [1.715, 9.88, 6.476], [5.212, 5.092, 7.603], [13.559, 13.486, 0.797], [11.16, 13.416, 6.934], [8.877, 8.156, 13.103], [11.883, 3.469, 5.34], [5.183, 9.745, 3.966], [11.734, 7.438, 5.445], [3.476, 11.783, 5.204]], "Te": [[9.854, 4.536, 7.569], [12.679, 8.944, 3.301], [2.892, 5.307, 1.319], [8.248, 7.999, 2.051], [13.136, 12.431, 4.918], [1.319, 12.21, 12.243], [12.265, 7.093, 13.464], [5.769, 6.819, 1.586], [2.39, 2.346, 10.953], [6.558, 13.729, 5.252], [4.27, 10.171, 10.147], [0.64, 3.761, 0.449], [11.763, 11.859, 10.22], [0.165, 2.374, 3.845], [8.831, 0.632, 8.822], [11.582, 11.438, 0.612], [0.216, 5.981, 6.205], [3.509, 2.428, 6.802], [1.753, 12.748, 8.548], [1.67, 11.396, 2.367], [12.83, 1.706, 7.812], [10.132, 8.148, 10.098], [12.211, 9.577, 7.277], [8.556, 0.256, 1.325], [4.178, 6.687, 5.185], [3.176, 0.992, 2.918], [7.852, 10.661, 12.359], [6.217, 3.17, 9.934], [5.116, 2.77, 13.884], [10.987, 5.058, 3.056], [8.987, 4.184, 13.647], [6.488, 6.985, 11.96], [3.616, 9.274, 13.484], [6.018, 11.634, 2.032], [5.482, 13.315, 11.552], [3.164, 6.044, 9.282], [11.975, 1.432, 12.991], [7.733, 11.15, 7.892], [8.177, 7.484, 6.013], [6.513, 3.562, 3.777], [13.194, 4.795, 10.295], [9.588, 10.899, 4.133], [0.57, 8.749, 10.502]]}}, "structure_relaxed_by_dft": {"cubic_cell_side_angstrom": 13.899, "positions_angstrom": {"Ge": [[3.595, 11.446, 0.668], [12.696, 9.141, 13.104], [3.168, 13.586, 13.253], [6.599, 4.337, 1.259], [1.739, 7.742, 4.884], [9.076, 13.594, 3.793], [4.332, 1.082, 9.585], [12.48, 7.424, 9.087], [10.173, 1.313, 5.334], [7.092, 9.506, 9.821], [5.786, 0.819, 2.73], [7.821, 9.998, 5.21], [13.202, 5.115, 1.981], [4.282, 4.452, 11.722], [0.93, 9.064, 0.739], [12.386, 0.827, 2.946], [6.915, 7.45, 8.178], [1.727, 3.817, 8.779], [10.503, 2.59, 1.072], [0.753, 7.297, 2.566]], "Sb": [[7.102, 1.662, 12.384], [8.432, 6.044, 9.946], [13.872, 13.897, 10.597], [5.288, 12.326, 7.835], [1.582, 0.78, 6.098], [10.537, 2.65, 9.627], [3.609, 8.929, 7.398], [0.697, 5.985, 12.184], [7.863, 2.038, 6.615], [3.523, 3.524, 4.166], [10.307, 12.933, 12.545], [1.192, 10.146, 6.347], [5.28, 5.392, 7.462], [13.85, 13.725, 0.846], [11.384, 13.39, 6.886], [9.006, 8.316, 13.059], [11.688, 3.555, 5.344], [5.612, 9.679, 3.729], [11.8, 7.181, 5.764], [3.956, 11.168, 5.535]], "Te": [[9.749, 4.61, 7.766], [12.272, 8.389, 3.259], [2.751, 5.218, 1.48], [7.97, 7.961, 1.925], [13.225, 12.858, 4.725], [1.463, 11.976, 12.006], [12.16, 6.375, 13.566], [5.579, 6.737, 1.287], [2.483, 2.425, 11.092], [6.733, 13.708, 5.105], [4.428, 10.387, 9.748], [0.871, 3.477, 0.292], [11.783, 12.0, 10.314], [0.096, 2.874, 3.863], [8.781, 0.538, 8.909], [11.752, 11.826, 0.801], [0.449, 5.945, 6.225], [3.939, 2.362, 6.844], [1.897, 12.897, 8.26], [1.526, 11.111, 2.337], [12.766, 1.761, 7.928], [10.08, 8.377, 10.022], [12.268, 9.577, 7.216], [8.56, 0.674, 1.416], [4.243, 6.621, 5.03], [3.065, 0.668, 3.396], [8.245, 11.01, 12.692], [6.203, 3.271, 10.154], [4.982, 2.59, 0.113], [10.536, 4.691, 2.957], [8.711, 4.282, 13.587], [6.504, 7.64, 11.865], [3.325, 8.992, 13.526], [5.962, 11.77, 1.869], [5.376, 13.27, 11.624], [3.331, 6.016, 9.376], [12.497, 1.577, 12.811], [7.92, 11.247, 7.509], [8.216, 7.447, 5.809], [6.494, 3.546, 3.786], [13.344, 4.577, 10.161], [9.885, 11.086, 3.923], [0.299, 8.631, 10.801]]}}, "run_times": ["a learned potential's quench at 0.5 K/ps in LAMMPS, 4 melts to a run, 4 runs (400 atoms): 6,516 to 6,586 s each on 4 vCPUs (AMD EPYC).", "a learned potential's quench of 6 small cells in LAMMPS (83 atoms): 302 s on 4 vCPUs (AMD EPYC).", "r²SCAN-D3 relaxation, 6 runs (78 to 83 atoms): 138 to 983 s each on 16 vCPUs (AMD EPYC, Intel Xeon).", "r²SCAN-D3 single point, 6 runs (78 to 83 atoms): 10 to 17 s each on 16 vCPUs (AMD EPYC).", "HSE06 single point, 6 runs (78 to 83 atoms): 31 to 134 s each on 16 vCPUs (AMD EPYC, Intel Xeon)."]}